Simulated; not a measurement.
{"series": "Light impurities in TaB₂, at Ta vacancies", "what_changes": "the guest", "about": "These values are gathered from the members' own records, and the series may have further members that aren't given here. A pair of members is compared in the methods that have both. The methods disagree on it if two put it in opposite orders, each by more than any stated margin, and it's otherwise too close to tell if one is within that margin. Signs are counted likewise. A percentage is null where the mean size is within the margin. Agreement between methods doesn't show that they're right.", "quantities": [{"quantity": "the static solution energy from the guest's element, with the removed atom going to its own pure element, in eV", "methods_and_checks": ["Calculated in VASP, in an ideal crystal, at r²SCAN's structures, which began from learned potentials' searches. The other methods are single points. We found no sound measurement for this sort of guest and host, so these values are unchecked."], "members": [{"member": "H", "note": "The guest's element is taken as H₂ gas. Its own record lists a doubt.", "r²SCAN": 1.64, "r²SCAN+rVV10": 1.75, "PBEsol": 1.94, "RPBE": 1.71}, {"member": "C", "note": "The guest's element is taken as diamond, which is not its standard state. That vacancy isn't a plain one: with the guest a host atom leaves its site. Its own record lists a doubt.", "r²SCAN": 4.73, "r²SCAN+rVV10": 4.86, "PBEsol": 5.16, "RPBE": 4.49}, {"member": "N", "note": "The guest's element is taken as N₂ gas. Its own record lists a doubt.", "r²SCAN": 3.47, "r²SCAN+rVV10": 3.48, "PBEsol": 3.66, "RPBE": 3.7}, {"member": "O", "note": "The guest's element is taken as O₂ gas. Its own record lists a doubt.", "r²SCAN": 0.64, "r²SCAN+rVV10": 0.67, "PBEsol": 1.14, "RPBE": 1.0}, {"member": "F", "note": "The guest's element is taken as F₂ gas. That vacancy isn't a plain one: with the guest a host atom leaves its site. Its own record lists a doubt.", "r²SCAN": -0.29, "r²SCAN+rVV10": -0.3, "PBEsol": 0.33, "RPBE": 0.25}, {"member": "Cl", "note": "The guest's element is taken as Cl₂ gas. Its own record lists a doubt.", "r²SCAN": 6.9, "r²SCAN+rVV10": 6.76, "PBEsol": 6.71, "RPBE": 6.83}], "agreement": {"margin": 0.03, "all methods": {"on_each_member's_sign": {"agree": 5, "disagree": 1}, "on_each_pair's_order": {"agree": 15, "disagree": 0}}, "r²SCAN+rVV10 against r²SCAN": {"on_each_member's_sign": {"agree": 6, "disagree": 0}, "on_each_pair's_order": {"agree": 15, "disagree": 0}, "mean_difference": 0.0217, "mean_absolute_difference_as_percent_of_the_mean_size": 2.4, "mean_absolute_difference_in_changes_between_members_as_percent_of_their_mean_size": 3.5}, "PBEsol against r²SCAN": {"on_each_member's_sign": {"agree": 5, "disagree": 1}, "on_each_pair's_order": {"agree": 15, "disagree": 0}, "mean_difference": 0.308, "mean_absolute_difference_as_percent_of_the_mean_size": 12.6, "mean_absolute_difference_in_changes_between_members_as_percent_of_their_mean_size": 10.2}, "RPBE against r²SCAN": {"on_each_member's_sign": {"agree": 5, "disagree": 1}, "on_each_pair's_order": {"agree": 15, "disagree": 0}, "mean_difference": 0.148, "mean_absolute_difference_as_percent_of_the_mean_size": 8.5, "mean_absolute_difference_in_changes_between_members_as_percent_of_their_mean_size": 10.7}}}, {"quantity": "the static binding energy of an interstitial guest to the vacancy, positive where they attract, in eV", "methods_and_checks": ["Calculated in VASP, in an ideal crystal, at r²SCAN's structures, which began from learned potentials' searches. The other methods are single points. We found no sound measurement for this sort of guest and host, so these values are unchecked."], "members": [{"member": "H", "note": "Its own record lists a doubt.", "r²SCAN": 1.1, "r²SCAN+rVV10": 1.11, "PBEsol": 1.15, "RPBE": 1.07}, {"member": "C", "note": "That vacancy isn't a plain one: with the guest a host atom leaves its site. Its own record lists a doubt.", "r²SCAN": 0.96, "r²SCAN+rVV10": 1.03, "PBEsol": 1.23, "RPBE": 0.91}, {"member": "N", "note": "Its own record lists a doubt.", "r²SCAN+rVV10": 0.3, "PBEsol": 0.74, "RPBE": 0.3}, {"member": "O", "note": "Its own record lists a doubt.", "r²SCAN": 0.92, "r²SCAN+rVV10": 0.96, "PBEsol": 1.21, "RPBE": 0.99}, {"member": "F", "note": "That vacancy isn't a plain one: with the guest a host atom leaves its site. Its own record lists a doubt.", "r²SCAN": 3.61, "r²SCAN+rVV10": 3.7, "PBEsol": 3.86, "RPBE": 3.55}, {"member": "Cl", "note": "Its own record lists a doubt.", "r²SCAN": 4.35, "r²SCAN+rVV10": 4.48, "PBEsol": 4.92, "RPBE": 4.33}]}]}